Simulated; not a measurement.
{"formula": "ScZn3P3", "space_group": "P6_3/mmc", "property": "infrared spectrum", "method": {"name": "r²SCAN, from the harmonic vibrations at Γ and the Born charges", "program": "dft", "known_error": "In our tests of r²SCAN on 200 measured infrared and Raman lines of 41 crystals, half of the frequencies were within 1.6% and nine in ten within 7%, soft ones worst, but no intensity was compared with a measurement."}, "notes": ["By symmetry, the optical modes are 2A1g + 2E1g + 4E2g, seen in Raman spectra alone; 4A2u + 4E1u, seen in infrared spectra alone; and 4B1g + 3B2u + 3E2u, seen in neither.", "Only a few kinds of bond are examined in naming a mode's motion, so it may also stretch others.", "The lines are at their harmonic, transverse frequencies, and a negative one is imaginary. Stability away from Γ wasn't calculated. Intensities are areas, averaged over directions and for a mole of the formula as it's written. A relative one has the largest as 100, and is null where symmetry forbids the line. Brackets give the direction of the field that is absorbed. Only the main shares of the kinetic energy are given."], "caution": "Some of these results are doubtful; see the notes after them.", "values": {"infrared_active_lines": 8, "strongest_line_cm-1": 241, "its_intensity_km_per_mol": 3257, "total_intensity_km_per_mol": 5461, "highest_polar_longitudinal_frequency_cm-1": 398, "lines": [{"frequency_cm-1": -17, "symmetry": "A2u (∥ c)", "relative_intensity": 3, "raman_active": false, "kinetic_energy": "Zn 87%"}, {"frequency_cm-1": 9, "symmetry": "E2g", "relative_intensity": null, "raman_active": true, "kinetic_energy": "Zn 66%, P 34%"}, {"frequency_cm-1": 9, "symmetry": "E1u (⊥ c)", "relative_intensity": 0, "raman_active": false, "kinetic_energy": "Zn 65%, P 31%"}, {"frequency_cm-1": 34, "symmetry": "B1g", "relative_intensity": null, "raman_active": false, "kinetic_energy": "Zn 100%"}, {"frequency_cm-1": 41, "symmetry": "E2u", "relative_intensity": null, "raman_active": false, "kinetic_energy": "Zn 54%, P 24%, Sc 22%"}, {"frequency_cm-1": 79, "symmetry": "E2g", "relative_intensity": null, "raman_active": true, "kinetic_energy": "Zn 87%"}, {"frequency_cm-1": 89, "symmetry": "E1g", "relative_intensity": null, "raman_active": true, "kinetic_energy": "Zn 87%"}, {"frequency_cm-1": 101, "symmetry": "B1g", "relative_intensity": null, "raman_active": false, "kinetic_energy": "Zn 77%, P 23%"}, {"frequency_cm-1": 109, "symmetry": "B2u", "relative_intensity": null, "raman_active": false, "kinetic_energy": "P 34%, Zn 34%, Sc 32%"}, {"frequency_cm-1": 136, "symmetry": "E1u (⊥ c)", "relative_intensity": 9, "raman_active": false, "kinetic_energy": "Sc 73%, Zn 26%"}, {"frequency_cm-1": 137, "symmetry": "E2u", "relative_intensity": null, "raman_active": false, "kinetic_energy": "Sc 70%, Zn 30%"}, {"frequency_cm-1": 173, "symmetry": "A1g", "relative_intensity": null, "raman_active": true, "kinetic_energy": "Zn 93%"}, {"frequency_cm-1": 179, "symmetry": "A2u (∥ c)", "relative_intensity": 9, "raman_active": false, "kinetic_energy": "P 42%, Zn 41%, Sc 17%"}, {"frequency_cm-1": 208, "symmetry": "B2u", "relative_intensity": null, "raman_active": false, "kinetic_energy": "Zn 66%, Sc 21%"}, {"frequency_cm-1": 234, "symmetry": "A2u (∥ c)", "relative_intensity": 37, "raman_active": false, "kinetic_energy": "Sc 54%, P 43%"}, {"frequency_cm-1": 240, "symmetry": "E2u", "relative_intensity": null, "raman_active": false, "kinetic_energy": "P 76%, Zn 16%", "motion": "stretches Zn–P"}, {"frequency_cm-1": 241, "symmetry": "E1u (⊥ c)", "relative_intensity": 100, "raman_active": false, "kinetic_energy": "P 75%, Zn 17%", "motion": "stretches Zn–P"}, {"frequency_cm-1": 266, "symmetry": "E2g", "relative_intensity": null, "raman_active": true, "kinetic_energy": "P 87%", "motion": "stretches Zn–P"}, {"frequency_cm-1": 266, "symmetry": "E1g", "relative_intensity": null, "raman_active": true, "kinetic_energy": "P 87%", "motion": "stretches Zn–P"}, {"frequency_cm-1": 275, "symmetry": "B1g", "relative_intensity": null, "raman_active": false, "kinetic_energy": "P 93%"}, {"frequency_cm-1": 276, "symmetry": "A1g", "relative_intensity": null, "raman_active": true, "kinetic_energy": "P 93%"}, {"frequency_cm-1": 310, "symmetry": "B2u", "relative_intensity": null, "raman_active": false, "kinetic_energy": "P 53%, Sc 47%"}, {"frequency_cm-1": 339, "symmetry": "A2u (∥ c)", "relative_intensity": 1, "raman_active": false, "kinetic_energy": "P 77%", "motion": "stretches Zn–P"}, {"frequency_cm-1": 343, "symmetry": "B1g", "relative_intensity": null, "raman_active": false, "kinetic_energy": "P 83%, Zn 17%", "motion": "stretches Zn–P"}, {"frequency_cm-1": 389, "symmetry": "E1u (⊥ c)", "relative_intensity": 8, "raman_active": false, "kinetic_energy": "P 66%, Zn 34%", "motion": "stretches Zn–P"}, {"frequency_cm-1": 389, "symmetry": "E2g", "relative_intensity": null, "raman_active": true, "kinetic_energy": "P 66%, Zn 34%", "motion": "stretches Zn–P"}]}, "structure": {"cell": {"a": 3.906, "c": 19.37}, "sites": [["Sc", "2a", 0, 0, 0], ["Zn", "2c", "1/3", "2/3", 0.25], ["Zn", "4f", "1/3", "2/3", 0.6263], ["P", "2d", "1/3", "2/3", 0.75], ["P", "4f", "1/3", "2/3", 0.079]], "relaxed_in": "r²SCAN", "starting_structure": "a guess, made by putting other elements into another crystal's structure, and relaxing or resizing it with learned potentials"}, "ground_state": {"method": "r²SCAN", "program": "dft", "energy_above_hull_meV_per_atom": 16, "magnetic_order": "none"}, "notes_on_the_results": {"notes": ["The Born charges, as means over directions and each element's atoms, are 4.29 for Sc, 2.02 for Zn and −3.45 for P. A line's dipole needn't follow from the mean Born charges, since their principal values run from 3.18 to 4.85 for Sc, from 1.50 to 2.84 for Zn and from −4.26 to −1.84 for P.", "The lowest vibration at Γ, at 17i cm⁻¹, is too near zero to tell whether the crystal would distort.", "The remaining notes are on the crystal's structure and ground state.", "In r²SCAN, a gap as narrow as this crystal's is often half the real one, or less."]}, "run_times": {"this_property": ["r²SCAN DFPT Γ-point phonons, permittivity and Born charges with their ground state (14 atoms, 200 k-points, further k-points of its own for the field's response): 83 s on 16 vCPUs (AMD EPYC).", "r²SCAN DFPT Γ-point phonons with their ground state (14 atoms, 675 k-points): 2.0 min on 16 vCPUs (AMD EPYC).", "Together these used 54 vCPU-minutes."]}}